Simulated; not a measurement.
{"property": "local vibrational modes of a defect", "host": "monoclinic ZrO₂", "formula": "ZrO2", "defect": "C on a site of O paired with Ca on a site of Zr", "symbol": "C_O–Ca_Zr", "charge": "+4", "space_group_of_the_host": "P2_1/c", "series": ["Local modes of C on a site of O paired with another defect, in monoclinic ZrO₂", "Local modes of C_O–Ca_Zr in monoclinic ZrO₂, by charge", "Local modes of C_O–Ca_Zr(+4) across hosts"], "method": "Every value is calculated by DFT, and not measured, in the plane-wave PAW program VASP 6.6.1, and is in the meta-GGA r²SCAN unless it's under another method's name. The cell has 72 sites, on the lattice of r²SCAN in our DFT code, with one mean-value k-point, a cutoff of 500 eV and the PAW files C_GW_new, Ca_sv_GW, O_GW_new and Zr_sv_GW. Its charge has a uniform background, and its forces no correction for that. Each run began with a rough one in PBEsol, from neutral atoms, whose mismatch in charge can set off a BRMIX warning there. The form and spin that it starts from were the lowest at this charge in HSE06, in a search of many sites, shapes and spins in our DFT code, on an earlier build, in which this charge is stable for some Fermi levels. That leaves out states whose carrier spreads into the host's bands. Such a search misses a lower form in about 4% of cases. r²SCAN relaxed that start, and moved the light atom (C#1) by ±0.02 Å along three axes. The other force constants began as the perfect supercell's in r²SCAN, with guessed springs for new bonds. Those that a local mode needs were then calculated, by further moves along it, until at least 95% of it lay along calculated moves. That analysis is by our own code. To compare methods, the screened hybrid HSE06 and the GGAs PBEsol and RPBE were each set to relax the defect in that cell, and to move it there along the highest of those modes, up to three (only the highest of a degenerate set), allowing for a small change in their shape. All keep that one lattice. Each method's own would change its values. There is no dispersion term, spin–orbit coupling, temperature or zero-point expansion of the lattice.", "lab_check": "For modes of heavier atoms, r²SCAN passed a check against 45 measured lines in semiconductors, with none in an oxide. It found no mode for one. Its harmonic values of the rest were 2.0% off on average and 9% at worst, and its changes between defects in one host were 8% off, with the right sign in 269 of the 270 that were over 3%. HSE06 was about 2% off, and PBEsol and RPBE 3 to 4% too low. Over both H and heavier atoms, 45 isotope shifts were 4.6% off. Most of the measured lines were read in abstracts, reviews and tables, and no mode in a gap of the host's bands was among them.", "known_error": "In 95 defects in oxides, nitrides and other crystals with wide gaps, a cell of about twice this size changed local modes by 0.5% on average and 2.6% at most, but for one that relaxed otherwise. A 2×2×2 k-mesh changed those of about 120 defects by 0.2% on average and 3% at most. Harder PAW files at 950 eV changed 115 defects' modes by 0.5% on average and 7% at most. Moving every atom changed three defects' by at most 0.2%. A mode near a band's edge can count as local in one cell and not in another, and one can be missed if it's weakly localised, above all in a gap, or if it lies mostly on a displaced neighbour. Under 1,000 cm⁻¹ HSE06's values, which come from its forces, are now and then rough. ", "definitions": "A local mode here lies outside the perfect crystal's phonon bands (over 1% above their top, or in a gap and 2.5% clear of them), and has at least 30% of its kinetic energy on the light atoms and their neighbours. The defect's other atoms may have modes of their own, which are given apart, and only where they were calculated and lie over 2% above the bands. The point group is that of the atoms within about 3 Å of the defect, to 0.05 Å. Modes that it makes degenerate are given as one, at their mean, since the cell's shape and its k-points can split them, and can lower the point group too. Wavenumbers are harmonic unless they're called anharmonic, and are for each element's commonest isotope. Whether a mode shows in infrared absorption or Raman scattering isn't calculated. A light atom's force constants and own wavenumbers are with every other atom held, along its three principal axes, and aren't lines of a spectrum. Its quartiles are those of the wavenumbers among which its kinetic energy along that axis is shared once all atoms move. Inside the host's bands these are rough, since they rest mostly on the perfect crystal's force constants, and are no sharp lines. A small v is a vacancy.", "structure_in_r²SCAN": {"shape": "One O lies between the sites, with 1 C at 1.27 Å, 5 O at 2.20 to 2.84 Å, 2 Zr at 2.34 to 2.76 Å and 1 Ca at 2.39 Å. One C lies between the sites, with 3 O at 1.27 to 1.29 Å and 3 Zr at 2.53 to 2.88 Å. One Ca lies on a 7-fold site of Zr, with 6 O at 2.17 to 2.39 Å. A 3-fold site of O is empty, 1.03 Å from the O, 2.17 Å from the C and 2.25 Å from the Ca. A 3-fold site of O is empty, 2.10 Å from the O, 2.52 Å from the C and 2.22 Å from the Ca. The two empty sites are 2.80 Å apart.", "point_group": "C1", "atoms_Å": {"C#1": "0.000 0.000 0.000", "O#2": "-0.337 1.215 -0.125", "O#3": "0.283 -0.753 -1.002", "O#4": "0.006 -0.536 1.170", "Zr#5": "-2.125 0.586 1.248", "Zr#6": "1.386 -2.301 0.768", "Zr#7": "2.040 0.134 -2.024", "Ca#8": "-1.367 2.871 -1.498"}, "largest_force_left_eV/Å": 0.008}, "electrons_in_r²SCAN": {"net_spin_μB": 0, "least_gap_within_one_spin_at_the_k_point_eV": 4.23, "energies_of_other_net_spins_above_it_unrelaxed_eV": {"2 μB": 4.4}}, "top_of_the_host's_phonon_bands_in_r²SCAN": "806 cm⁻¹, from the force constants of a perfect cell of 144 sites. Those lack the long-range field of the longest longitudinal optical waves, which may lie higher, or in a gap. Without that field a gap among the optical bands can also close, and a mode in it then isn't listed.", "local_modes": [{"r²SCAN_wavenumber_cm⁻¹": 1540, "degeneracy": 1, "lies": "91% above the host's phonon bands", "shares_of_its_kinetic_energy": {"C#1": 0.72, "O#2": 0.21, "O#3": 0.06}, "moves_for_a_longest_of_1": {"C#1": "0.30 -0.95 -0.09", "O#2": "-0.12 0.45 -0.06", "O#3": "-0.05 0.17 0.17", "O#4": "-0.02 0.09 -0.07"}, "changes_of_bonds_with_those_moves": {"C#1–O#2": 1.45, "C#1–O#3": -0.93, "C#1–O#4": -0.42, "C#1–Zr#5": 0.52, "C#1–Zr#6": -0.92, "C#1–Zr#7": -0.23}, "isotopes_in_r²SCAN": [{"change": "¹³C in place of ¹²C at C#1", "wavenumber_cm⁻¹": 1497, "shift_cm⁻¹": -43.0}, {"change": "¹⁸O in place of ¹⁶O at O#2", "wavenumber_cm⁻¹": 1523, "shift_cm⁻¹": -17.0}], "by_method_cm⁻¹": {"r²SCAN": 1540, "HSE06": 1590, "PBEsol": 1520, "RPBE": 1505}, "methods'_range_as_%_of_their_mean": 5.5}, {"r²SCAN_wavenumber_cm⁻¹": 1453, "degeneracy": 1, "lies": "80% above the host's phonon bands", "shares_of_its_kinetic_energy": {"C#1": 0.72, "O#4": 0.16, "O#3": 0.1}, "moves_for_a_longest_of_1": {"C#1": "0.11 0.11 -0.99", "O#2": "0.01 -0.09 0.08", "O#3": "-0.07 0.15 0.27", "O#4": "0.00 -0.15 0.38"}, "changes_of_bonds_with_those_moves": {"C#1–O#2": -0.27, "C#1–O#3": -1.05, "C#1–O#4": 1.35, "C#1–Zr#5": 0.56, "C#1–Zr#6": 0.31, "C#1–Zr#7": -0.79}, "isotopes_in_r²SCAN": [{"change": "¹³C in place of ¹²C at C#1", "wavenumber_cm⁻¹": 1413, "shift_cm⁻¹": -40.8}], "by_method_cm⁻¹": {"r²SCAN": 1453, "HSE06": 1501, "PBEsol": 1427, "RPBE": 1414}, "methods'_range_as_%_of_their_mean": 6.0}, {"r²SCAN_wavenumber_cm⁻¹": 1103, "degeneracy": 1, "lies": "37% above the host's phonon bands", "motion": "It's mostly a motion of other atoms, with under a tenth of its kinetic energy on C#1.", "shares_of_its_kinetic_energy": {"O#4": 0.35, "O#3": 0.34, "O#2": 0.31}, "moves_for_a_longest_of_1": {"C#1": "0.01 0.14 0.01", "O#2": "-0.27 0.89 -0.15", "O#3": "0.26 -0.53 -0.79", "O#4": "0.05 -0.43 0.90"}, "changes_of_bonds_with_those_moves": {"C#1–O#2": 0.8, "C#1–O#3": 1.07, "C#1–O#4": 1.05, "C#1–Zr#6": 0.1}, "by_method_cm⁻¹": {"r²SCAN": 1103, "HSE06": 1134, "PBEsol": 1077, "RPBE": 1071}, "methods'_range_as_%_of_their_mean": 5.7}, {"r²SCAN_wavenumber_cm⁻¹": 834, "degeneracy": 1, "lies": "3% above the host's phonon bands, but so near them that the longest longitudinal optical waves, which the cell lacks, may reach it", "shares_of_its_kinetic_energy": {"C#1": 0.68, "O#3": 0.11, "O#4": 0.08, "O#2": 0.07}, "moves_for_a_longest_of_1": {"C#1": "0.97 0.24 0.05", "O#2": "-0.24 -0.11 0.07", "O#3": "-0.27 -0.20 -0.09", "O#4": "-0.28 0.05 -0.07"}, "changes_of_bonds_with_those_moves": {"C#1–Zr#5": 0.76, "C#1–Zr#6": -0.3, "C#1–Zr#7": -0.67}, "isotopes_in_r²SCAN": [{"change": "¹³C in place of ¹²C at C#1", "no_value": "It then mixes with other modes, or no longer counts as local."}]}], "light_atoms_in_r²SCAN": [{"atom": "C#1", "neighbours_Å": {"O#2": 1.267, "O#3": 1.286, "O#4": 1.287, "Zr#5": 2.534, "Zr#6": 2.794, "Zr#7": 2.877}, "principal_axes": [{"axis": "-0.33 0.92 0.20", "force_constant_eV/Å²": 77.9, "own_wavenumber_cm⁻¹": 1328, "quartiles_cm⁻¹": [770, 1540, 1540]}, {"axis": "0.08 0.24 -0.97", "force_constant_eV/Å²": 69.3, "own_wavenumber_cm⁻¹": 1253, "quartiles_cm⁻¹": [670, 1450, 1450]}, {"axis": "0.94 0.30 0.15", "force_constant_eV/Å²": 23.7, "own_wavenumber_cm⁻¹": 733, "quartiles_cm⁻¹": [640, 830, 830]}]}], "bonds_by_method_Å": {"mean from C#1 to O#2, O#3 and O#4": {"r²SCAN": 1.28, "HSE06": 1.274, "PBEsol": 1.287, "RPBE": 1.29}}, "host_crystal": {"primitive_cell_Å": ["5.1534 0.0000 -0.0098", "0.0000 5.2249 0.0000", "-0.8617 0.0000 5.2606"], "supercell_matrices": {"72 sites": [[-1, 1, 1], [-1, -1, 1], [1, 0, 2]]}}, "run_times": ["r²SCAN relaxation, force constants and local modes, in VASP, in the small cell (72 atoms): 5,139 s on 16 vCPUs (AMD EPYC).", "HSE06 relaxation and displacements, in VASP, in the small cell (72 atoms): 3,621 s on 32 vCPUs (Intel Xeon).", "PBEsol relaxation and displacements, in VASP, in the small cell (72 atoms): 776 s on 16 vCPUs (Intel Xeon).", "RPBE relaxation and displacements, in VASP, in the small cell (72 atoms): 539 s on 16 vCPUs (AMD EPYC).", "r²SCAN single point at another spin, in VASP, in the small cell (72 atoms): 334 s on 16 vCPUs (Intel Xeon)."]}